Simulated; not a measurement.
{"film": "amorphous In–Ga–Zn oxide (In:Ga:Zn = 3:1:1)", "defect": "one H in an oxygen vacancy", "series": "Single H atoms in oxygen vacancies in amorphous In–Ga–Zn oxide (In:Ga:Zn = 3:1:1), from site to site", "method": "Plane-wave PAW DFT in our DFT code, at the one k-point (¼, ¼, ¼) and at the film's own fixed lattice. r²SCAN found the structures, with the middle of a smooth cutoff at 330 eV in the searches and then at 540 eV. HSE06, DD-PBE0 and HISS are single points at those structures, at 510 eV. DD-PBE0 has 1/ε∞ = 0.26 of exact exchange, by the film's calculated ε∞, and HISS is a double range-separated hybrid. An even number of electrons was relaxed without spin, and then tested for a lower magnetic state in r²SCAN, but in the hybrids only at saddles with a narrow gap. \"HSE06, relaxed\" is no single point, but has each structure converged again in HSE06. At each charge DFT relaxed starting structures about the site, and for a full shell that stayed there a learned potential proposed more. The lowest form at the site was taken, which needn't be the lowest in the cell. Where hops were searched, it then settled, step by step, into any lower minimum that it reaches with its electrons kept, either over less than 0.2 eV or, if that minimum is no hop away, by a way no higher than its lowest hop. Values are for the settled form unless they say otherwise. Only forms with the H on metal were searched, and a hydroxyl beside trapped electrons may lie lower. Further electrons count as the defect's if a metal within 4.2 Å of the H has a good share of them, so their trap may be a new bond beside it. Some starts at −1 moved metals or an O by 1 to 3 Å to make room for one, and how fast such a form arises is unknown. The learned potential followed up only the first round of those starts, and only where that gave a new or lower form. A hop moves an O or H by over 1.5 Å to another site, or changes what an H is bonded to. It keeps any trapped electrons at every minimum and saddle on its way, and in r²SCAN has a barrier back of at least 0.15 eV. Its barrier is r²SCAN's highest saddle over the start, with no zero-point energy or correction for images. Where it has several, those within 0.1 eV of that one were tested too, and some lower ones, as where its prefactor is large. Its rate adds the waiting time over any of them that lengthens the wait by a quarter or more in some method. An untested one may still be the slowest. A rate is along that one way, and counts no time in any minimum but the start. A hop's end may fall further. A single hop may be undone, so these aren't the activation energies of diffusion. Climbing-image nudged elastic bands (NEBs) ran towards the likeliest neighbouring minima. A saddle was sought at each hump, and any that converged was relaxed down both sides, until saddles, or NEBs with no hump, joined the two ends, or a few rounds had run. The lowest hops found are given, with each sort of end in turn. Rates are from harmonic transition-state theory with quantum modes and no thermal expansion, times Skodje and Truhlar's tunnelling factor for a parabolic barrier. A prefactor is one saddle's rate divided by exp(−barrier/kT), so it includes the zero-point energy, which the barrier leaves out. Every method's rate has r²SCAN's prefactor, in which any other mode within 15 cm⁻¹ of zero counts as 15. The modes are the whole cell's, at the lower cutoff. Structures and charges are r²SCAN's. In, Ga and Zn count as bonded to O within 2.65, 2.35 and 2.5 Å, and to H within 2.45, 2.2 and 2.25. A bond to O is broken or made if it passes that by 0.15 Å on both sides. Coordinates are in Å from the O, the vacant site, the H or the middle of two H.", "film's_making": "The film is modelled by 8 cubic, periodic and stoichiometric cells of 168 atoms, with no surface and no hydrogen of their own. A learned potential cooled each from a melt, at 10 K/ps from 1,900 to 700 K, at no pressure. r²SCAN relaxed the cells to zero pressure, though a cube keeps a shear stress of about 1 GPa, and aged them: it put a vacancy (neutral, and +2) or a proton at each O, or a hydride beside each metal atom, relaxed, undid that and relaxed again, and kept any form that was over 0.04 eV lower with no O–O or metal–metal bond. A wider search can still find lower ones. A sputtered or ALD film isn't made so, and its structure may differ.", "known_errors": "At 34 sites r²SCAN's search was repeated with twice the effort and another seed. Of their 50 lowest barriers, 37 stayed within 0.05 eV. The rest moved by a median of 24%, and three several-fold, mostly as the defect began in another form. At the full cutoff and with opposite finite differences, 12 hops' r²SCAN prefactors moved by 0.08 of a decade (root mean square; 20%), but the harmonic approximation itself wasn't tested. Converged again in cells eight times as large, in r²SCAN at the lower cutoff, 61 barriers moved by 0.10 eV (root mean square; 12% of their mean), and most where the defect rearranges the film widely. Nine more had saddles whose filled level lay over r²SCAN's conduction edge or within 0.3 eV of it, and at least four of those ionised. Even with their electrons kept at the defect, the nine fell by 25% on average (17% in HSE06 at those structures), and two by over 75%. At the same structures, 31 r²SCAN barriers differed in VASP by 0.05 eV (root mean square; 6%). Against the RPA at the same structures, 36 barriers of defects with H were on average 12% lower in r²SCAN, and 7 to 8% in HSE06 and DD-PBE0, while HISS's scattered by 12%. For 24 of bare vacancies, the root mean square difference was 5% in HSE06 and DD-PBE0, 10% in r²SCAN and 14% in HISS.", "lab_check": "We found no measured barrier or rate that is known to be this defect's, so these values are unchecked. Models of films' anneals and transistors' drift that were built on like calculations have missed their tests against measurements.", "cell": {"atoms": "In42 Ga14 Zn14 O98", "side_Å": 13.01, "film's_density_g/cm³": 6.27}, "site": "cell 1, site 124 (In3), an O that was chosen at random, apart from its cell's others", "charges": [{"charge": "+1", "start": {"vacant_O_site_in_the_perfect_film,_which_isn't_the_chosen_one": {"its_metals_(and_how_many_O_each_has)": "Zn at 1.92 Å (5 O), Zn at 1.93 Å (4 O), Zn at 2.12 Å (5 O), In at 2.15 Å (5 O)", "Bader_charge_e": -1.28, "electron's_potential_energy_over_the_mean_at_O_eV": 0.06}, "hydrogen_is": "H on metal", "hydrogen": [{"nearest_O_Å": 2.641, "its_metals": "In at 1.82 Å (4 O), In at 1.93 Å (5 O)", "Bader_charge_e": -0.44}]}, "search": "89 relaxations at neighbouring places, 41 NEBs and 45 saddles", "ionising": "It can give electrons to the conduction band, as it becomes a hydroxyl. In r²SCAN the lowest such way found has its top 1.75 eV over the start. That is only an upper bound, and has no rate, since the band lies well over its true edge at this k-point.", "hops": [{"hop": "from H on metal to a hydroxyl", "saddles_on_the_way": 1, "H_moves_Å": [1.93], "film's_change": {"furthest_move": "In by 1.00 Å", "move_over_0.5_Å": "3 In and 3 O", "bonds_broken": "2 In–O", "bonds_made": "3 In–O"}, "saddle": {"its_unstable_mode_moves_most": "H", "hydrogen": [{"nearest_O_Å": 1.446, "next_O_Å": 2.83, "between_those_O_Å": 3.61, "nearest_O's_metals": "Zn at 1.95 Å (4 O), In at 2.11 Å (5 O), In at 2.20 Å (6 O)", "its_metals": "In at 1.88 Å (4 O), In at 2.38 Å (5 O)", "Bader_charge_e": 0.01}], "atoms_within_3.5_Å_of_the_moving_H_xyz": "H 0.00 0.00 0.00; O -1.28 -0.38 0.56; In 1.52 0.08 -1.11; In -1.96 0.30 -1.32; Zn -1.07 -2.32 0.67; O 1.50 1.53 1.85; O 0.00 -2.81 -0.78; In 1.96 -0.38 2.27; O -1.20 -1.15 -2.61; O 3.05 -0.77 0.48; In -2.44 0.87 1.95; O -1.20 2.48 2.01; O 1.87 -1.54 -2.49", "imaginary_wavenumber_cm⁻¹": 926}, "end": {"hydrogen_is": "a hydroxyl", "hydrogen": [{"nearest_O_Å": 0.983, "next_O_Å": 2.6, "between_those_O_Å": 3.48, "nearest_O's_metals": "Zn at 2.03 Å (4 O), In at 2.22 Å (5 O), In at 2.27 Å (6 O)", "Bader_charge_e": 0.54}], "trapped_electrons": {"of_the_highest_filled_level": "In with 4 O has 26% (and gains 0.76 e), In with 5 O has 4% (and gains 0.13 e)", "closest_of_those_metals": "In–In at 3.31 Å, against 3.27 in the perfect film"}}, "end_over_the_start_eV": {"r²SCAN": 0.11, "HSE06": 0.09, "DD-PBE0": 0.13, "HISS": 0.38, "HSE06, relaxed": 0.09}, "barrier_eV": {"r²SCAN": 0.71, "HSE06": 0.72, "DD-PBE0": 0.74, "HISS": 0.95, "HSE06, relaxed": 0.74}, "barrier's_range_across_methods": {"eV": 0.24, "percent_of_their_mean": 31}, "zero-point_change_eV": -0.08, "rates": {"100 °C": {"prefactor_THz": 150.0, "log10_of_the_rate_per_second": {"r²SCAN": 4.6, "HSE06": 4.4, "DD-PBE0": 4.1, "HISS": 1.4, "HSE06, relaxed": 4.1}, "range_in_decades": 3.2, "H's_rate_over_D's": 2.8}, "250 °C": {"prefactor_THz": 67.0, "log10_of_the_rate_per_second": {"r²SCAN": 7.0, "HSE06": 6.9, "DD-PBE0": 6.7, "HISS": 4.7, "HSE06, relaxed": 6.7}, "range_in_decades": 2.3, "H's_rate_over_D's": 2.0}, "400 °C": {"prefactor_THz": 47.0, "log10_of_the_rate_per_second": {"r²SCAN": 8.4, "HSE06": 8.3, "DD-PBE0": 8.1, "HISS": 6.6, "HSE06, relaxed": 8.1}, "range_in_decades": 1.8, "H's_rate_over_D's": 1.7}}, "notes": ["At the end, in r²SCAN, the highest filled level lies over the conduction edge or within 0.3 eV of it, so in a larger cell the band may take its electrons."]}, {"hop": "from H on metal to a hydroxyl", "saddles_on_the_way": 3, "H_moves_Å": [2.19], "film's_change": {"furthest_move": "O by 2.15 Å", "move_over_0.5_Å": "6 O, 3 In and 1 Zn", "bonds_broken": "4 In–O, 1 Ga–O and 1 Zn–O", "bonds_made": "2 In–O, 2 Ga–O and 3 Zn–O"}, "saddle": {"its_unstable_mode_moves_most": "H", "hydrogen": [{"nearest_O_Å": 1.507, "its_metals": "In at 2.12 Å (4 O), In at 2.22 Å (4 O)", "Bader_charge_e": -0.06}], "atoms_within_3.5_Å_of_the_moving_H_xyz": "H 0.00 0.00 0.00; O 0.81 0.50 1.17; In 1.15 -0.92 -1.53; In -1.78 -0.41 -1.25; In 1.48 -1.37 1.84; O -1.71 1.46 1.67; In 2.15 1.98 0.40; O 2.54 0.79 -1.36; O 2.51 -1.71 0.00; In 0.03 1.76 2.82", "imaginary_wavenumber_cm⁻¹": 1221}, "end": {"hydrogen_is": "a hydroxyl", "hydrogen": [{"nearest_O_Å": 0.992, "next_O_Å": 1.83, "between_those_O_Å": 2.59, "nearest_O's_metals": "In at 2.15 Å (5 O), In at 2.19 Å (5 O), In at 2.26 Å (5 O)", "Bader_charge_e": 0.62}], "trapped_electrons": {"of_the_highest_filled_level": "In with 4 O has 17% (and gains 0.54 e), In with 4 O has 16% (and gains 0.57 e)", "closest_of_those_metals": "In–In at 2.82 Å, against 3.27 in the perfect film"}}, "end_over_the_start_eV": {"r²SCAN": -0.02, "HSE06": 0.03, "DD-PBE0": 0.06, "HISS": 0.39, "HSE06, relaxed": 0.03}, "barrier_eV": {"r²SCAN": 1.09, "HSE06": 1.25, "DD-PBE0": 1.28, "HISS": 1.69, "HSE06, relaxed": 1.25}, "barrier's_range_across_methods": {"eV": 0.6, "percent_of_their_mean": 45}, "zero-point_change_eV": -0.16, "rates": {"100 °C": {"prefactor_THz": 13000.0, "log10_of_the_rate_per_second": {"r²SCAN": 1.3, "HSE06": -0.7, "DD-PBE0": -1.2, "HISS": -6.7, "HSE06, relaxed": -0.7}, "range_in_decades": 8.1, "H's_rate_over_D's": 4.1}, "250 °C": {"prefactor_THz": 3000.0, "log10_of_the_rate_per_second": {"r²SCAN": 4.9, "HSE06": 3.5, "DD-PBE0": 3.1, "HISS": -0.8, "HSE06, relaxed": 3.5}, "range_in_decades": 5.7, "H's_rate_over_D's": 2.3}, "400 °C": {"prefactor_THz": 1700.0, "log10_of_the_rate_per_second": {"r²SCAN": 7.0, "HSE06": 5.9, "DD-PBE0": 5.6, "HISS": 2.6, "HSE06, relaxed": 5.9}, "range_in_decades": 4.5, "H's_rate_over_D's": 1.9}}, "notes": ["Its prefactor is unusually large, as the modes are much softer at the saddle. The harmonic rate may be too high, or another of its saddles may limit it."]}, {"hop": "H moves among the metals", "saddles_on_the_way": 1, "H_moves_Å": [3.63], "film's_change": {"furthest_move": "In by 0.75 Å", "move_over_0.5_Å": "1 In and 1 Zn", "bonds_broken": "1 In–O and 1 Zn–O", "bonds_made": "1 In–O"}, "saddle": {"its_unstable_mode_moves_most": "H", "hydrogen": [{"nearest_O_Å": 2.757, "its_metals": "Zn at 2.04 Å (3 O), In at 2.31 Å (4 O)", "Bader_charge_e": -0.43}], "atoms_within_3.5_Å_of_the_moving_H_xyz": "H 0.00 0.00 0.00; Zn -0.57 1.95 0.11; In -0.44 -2.22 -0.45; O -0.90 -1.27 -2.28; O -1.72 1.66 -1.43; O -2.38 -1.47 0.18; O -0.47 -0.62 2.71; In -2.57 -0.18 -1.45; O 2.51 1.51 0.69; Zn 2.22 2.11 -1.10; Zn -1.26 1.11 2.81; O 2.16 0.80 -2.54; In 0.79 -0.65 -3.28; O 0.67 3.31 -0.71; O -1.14 2.74 1.79", "imaginary_wavenumber_cm⁻¹": 537}, "end": {"hydrogen_is": "H on metal", "hydrogen": [{"nearest_O_Å": 2.569, "its_metals": "Zn at 1.65 Å (3 O), Zn at 1.79 Å (3 O)", "Bader_charge_e": -0.42}]}, "end_over_the_start_eV": {"r²SCAN": 1.36, "HSE06": 1.34, "DD-PBE0": 1.35, "HISS": 1.38}, "barrier_eV": {"r²SCAN": 1.84, "HSE06": 1.91, "DD-PBE0": 1.93, "HISS": 2.13, "HSE06, relaxed": 1.91}, "barrier's_range_across_methods": {"eV": 0.29, "percent_of_their_mean": 15}, "zero-point_change_eV": -0.13, "rates": {"100 °C": {"prefactor_THz": 11000.0, "log10_of_the_rate_per_second": {"r²SCAN": -8.8, "HSE06": -9.8, "DD-PBE0": -10.1, "HISS": -12.7, "HSE06, relaxed": -9.7}, "range_in_decades": 3.9, "H's_rate_over_D's": 2.6}, "250 °C": {"prefactor_THz": 5200.0, "log10_of_the_rate_per_second": {"r²SCAN": -2.0, "HSE06": -2.7, "DD-PBE0": -2.9, "HISS": -4.8, "HSE06, relaxed": -2.6}, "range_in_decades": 2.8, "H's_rate_over_D's": 2.0}, "400 °C": {"prefactor_THz": 3700.0, "log10_of_the_rate_per_second": {"r²SCAN": 1.8, "HSE06": 1.3, "DD-PBE0": 1.1, "HISS": -0.4, "HSE06, relaxed": 1.3}, "range_in_decades": 2.2, "H's_rate_over_D's": 1.7}}, "notes": ["At the end, relaxing in HSE06 led to another structure, with a move of 0.9 Å, so that has no value.", "Its prefactor is unusually large, as the modes are much softer at the saddle. The harmonic rate may be too high."]}]}], "note_on_the_runs": "A run of rough relaxations has up to four, with the time of all and the steps of the longest.", "run_times": ["rough r²SCAN relaxations of a search, in our DFT code, 27 runs (168 atoms): 295 to 825 s each on 8 vCPUs (AMD EPYC).", "rough r²SCAN bands, with their saddles and descents, in our DFT code, 41 runs (168 atoms): 137 to 2,692 s each on 8 vCPUs (AMD EPYC, Intel Xeon).", "r²SCAN saddle search and single point, in our DFT code, 4 runs (168 atoms): 300 to 406 s each on 8 vCPUs (AMD EPYC).", "single points in HSE06, DD-PBE0, HISS, with the search for lower states, in our DFT code, 6 runs (168 atoms): 37 to 63 s each on one H200.", "HSE06 saddle search and single point, in our DFT code, 3 runs (168 atoms): 32 to 37 s each on one H200.", "r²SCAN relaxation and single point, in our DFT code, 3 runs (168 atoms): 249 to 314 s each on 8 vCPUs (AMD EPYC, Intel Xeon).", "HSE06 relaxation and single point, in our DFT code, 3 runs (168 atoms): 23 to 30 s each on one H200.", "the whole cell's rough r²SCAN force constants, by finite differences, in our DFT code, 4 runs (168 atoms): 174 to 239 s each on one H200."]}